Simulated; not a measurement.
{"series": "The size of a vacancy of C in crystals with a gap, at the charge 0", "what_changes": "the host", "about": "These values are gathered from the members' own records, and the series may have further members that aren't given here. A pair of members is compared in the methods that have both. The methods disagree on it if two put it in opposite orders, each by more than any stated margin, and it's otherwise too close to tell if one is within that margin. Signs are counted likewise. A percentage is null where the mean size is within the margin. Agreement between methods doesn't show that they're right.", "quantities": [{"quantity": "the relaxation volume, in Å³", "methods_and_checks": ["Plane-wave PAW DFT, from supercells' stresses, with each method on its own lattice. Against measurements, and as a share of their mean size, HSE06 missed the volumes of 12 dopants in Si, Ge, GaAs and diamond by 20% on average, the pressure shifts of 16 levels in Si, Ge, GaAs and InP by 19%, and the traceless dipoles of 6 defects in Si and diamond by 26%, with every clear sign right. Most of those levels' shifts are largely the band's own. No other host was checked, and so no oxide or nitride."], "members": [{"member": "3C-SiC", "HSE06": -2.3, "DD-r²SCAN": -2.0, "r²SCAN": -1.8}, {"member": "4H-SiC", "HSE06": -2.1, "DD-r²SCAN": -1.8, "r²SCAN": -1.7}, {"member": "diamond", "HSE06": 0.8, "DD-r²SCAN": 1.0, "r²SCAN": 0.8}], "agreement": {"margin": 0.7, "all methods": {"on_each_member's_sign": {"agree": 3, "disagree": 0}, "on_each_pair's_order": {"agree": 2, "disagree": 0, "too_close_to_tell": 1}}, "DD-r²SCAN against HSE06": {"on_each_member's_sign": {"agree": 3, "disagree": 0}, "on_each_pair's_order": {"agree": 2, "disagree": 0, "too_close_to_tell": 1}, "mean_difference": 0.267, "mean_absolute_difference_as_percent_of_the_mean_size": 15.4, "mean_absolute_difference_in_changes_between_members_as_percent_of_their_mean_size": 3.2}, "r²SCAN against HSE06": {"on_each_member's_sign": {"agree": 3, "disagree": 0}, "on_each_pair's_order": {"agree": 2, "disagree": 0, "too_close_to_tell": 1}, "mean_difference": 0.3, "mean_absolute_difference_as_percent_of_the_mean_size": 17.3, "mean_absolute_difference_in_changes_between_members_as_percent_of_their_mean_size": 16.1}}}]}